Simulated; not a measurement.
{"reaction": "SiCl3(CH2CH2CH3) + cyclo[CH2SiH2CH2SiH2] → SiCl2(CH2CH2CH3)(CH2SiH2CH2SiH2Cl)", "site": "cyclo[CH2SiH2CH2SiH2] stands for a carbosilane ring of two Si. The surface is a low-k SiOCH.", "what": "Exchange, which opens the ring. It breaks Si–Cl and Si–C, and makes Si–C and Si–Cl.", "about": "In area-selective deposition, unwanted growth often starts at a few sites or flaws of the surface that should stay bare. This is one first reaction at such a site, of a precursor, a fragment of one, an inhibitor, a co-reactant or a by-product. The second reactant is a small molecule that stands for one site of a surface, and its other groups only cap the bonds that would go on into the solid. It's free in the gas, so it lacks the solid's stiffness, crowding and neighbouring sites, and a cap that bends round and binds can set a value or a trend. Each molecule is taken as a monomer, though some dimerise, as many of Al's do. The entropies and rates are those of two free molecules, so they don't give a chance of sticking to a surface. The reaction was listed by rule, so the same pair may react faster in another way, and its molecules may never have been made. A complex may be held by a cap, and needn't be the lowest. Formulas show which atoms were joined at the start, and no multiple bonds.", "method": {"program": "PySCF 2.15.1, in Gaussian basis sets with density fitting. Elements beyond Kr have scalar-relativistic core potentials, and lighter ones no relativity.", "search": "The learned potential OrbMol-v2 searched each molecule's shapes, conformers and spins. It sought the path from random guesses with the bonds half made, and by drawing the free molecules together, and followed each saddle down on both sides. Isomers of one complex are taken to interconvert freely.", "structures": "The lowest few forms of each molecule and the lowest path's saddles were relaxed in ωB97X-D3(BJ), in def2-TZVP with def2-SVP on C and H. So were that path's intermediates, and the reactants' complex and the deepest one where the potential binds them by over 34 kJ/mol, in one whole spin. That functional also gave the harmonic vibrations (by finite differences), the dipoles, the Mayer bond orders and the Hirshfeld charges, whose free atoms are spherical, spin-restricted Hartree–Fock ones.", "energies": "Single points on those structures in def2-TZVPD, with no counterpoise correction. ωB97M-V is the main method, and each molecule has the spin that is lowest in it. Open shells are unrestricted, and so is a singlet saddle, pair's complex or molecule with a partly filled d shell, where ωB97X-D3(BJ) finds that lower. Those states were tested for stability only in that functional, from which the others start. The d⁰ molecules of Cr, Ru and Os were tested too, unless a doubt says otherwise, but are taken as open shells only where all four functionals prefer that by 8 kJ/mol or more, since exact exchange favours it. Other singlet molecules are restricted and untested. r²SCAN has no exact exchange, and usually puts barriers too low. Spin–orbit coupling is left out, but for the levels of free O, OH and halogen atoms, which are from separate first-order PBE0 runs in our DFT code.", "thermal_terms": "Ideal gases at 1 bar, of rigid rotors with unscaled harmonic vibrations, each in one conformer. The entropy of modes under about 100 cm⁻¹ is damped by Grimme's formula. All the methods share these terms.", "rates": "Transition-state theory from the free reactants over each saddle, with Eckart's tunnelling. That is in series with their meeting, as hard spheres 5 Å across, and with the products' parting, by detailed balance with such a meeting (or for a single product, with its falling apart at kT/h). They're forward rates, in the limit of high pressure, with any complex in a steady state. An error of 10 kJ/mol changes one eightfold at 300 °C. The shared entropies' error can be tenfold too, and isn't in the spread."}, "known_errors": ["Against measurements on small molecules, ωB97M-V missed three of our five marks. Its reaction enthalpies are off by 7 kJ/mol on average (8%) in 27 cases with no transition metal, which passed, and by 20 (24%) in 14 with one, which missed. Its 16 rates of abstraction are off threefold on average, which passed. Its 12 other rates are off twentyfold, and their changes between like cases by 106%, which missed. The worst are its only two of transition metals: Ti(NMe2)4 with NH3 is ten million times too slow, for no known reason, and Fe(CO)4 with H2, which changes spin, 20,000 times too fast. Its 20 activation energies are off by 7 kJ/mol (42%), which missed. In that order CCSD(T), which lacks that Ti case, is off by 6%, 16%, elevenfold, eightfold and 21%. Four more cases have no calculated rate. Nearly all the rates are of silanes and germanes, and none is of Mo, W, Ru, Rh or Ir, nor of an exchange between centres, a silylation, an addition to an oxo or a transfer of O.", "In 47 random cases with a rate, most of them small, a separate search from other random starts gave one over ten times higher in 1 (2%), by 300,000 times, and over ten times lower in 2.", "DFT refines only the potential's lowest saddle for a stage, unless that fails. ", "No site's model was checked against a measurement on a surface. So a small difference between two sites may be chance."], "molecules": {"SiCl3(CH2CH2CH3)": {"spin": "singlet", "reacting_bonds": ["Si–Cl 2.04 Å, order 1.20"], "charges_e": ["Si +0.36"], "dipole_D": 2.25, "symmetry_number": 1}, "cyclo[CH2SiH2CH2SiH2]": {"spin": "singlet", "reacting_bonds": ["Si–C 1.89 Å, order 1.03"], "charges_e": ["Si +0.34"], "dipole_D": 0.4, "symmetry_number": 2}, "SiCl2(CH2CH2CH3)(CH2SiH2CH2SiH2Cl)": {"spin": "singlet", "reacting_bonds": ["Si–C 1.84 Å, order 1.12", "Si–Cl 2.07 Å, order 1.10"], "charges_e": ["Si +0.37", "Si +0.34"], "dipole_D": 2.35, "symmetry_number": 1}}, "the_parted_bond_in_the_product": "Si–Cl 5.38 Å, order 0.00", "reaction_enthalpy_at_298_K_kJ_mol": {"ωB97M-V": -105.5, "PW6B95-D3(BJ)": -100.1, "PBE0-D3(BJ)": -105.7, "r²SCAN-D4": -101.3, "range": "5.6 kJ/mol, 5% of their mean size", "signs": "agree"}, "of_which_zero_point_kJ_mol": 7.6, "reaction_entropy_at_298_K_J_mol_K": -163.8, "ωB97M-V_reaction_free_energy_at_1_bar_kJ_mol": {"100 °C": -43.2, "200 °C": -25.1, "300 °C": -6.9, "400 °C": 11.4}, "paths": [{"whole_spin": "singlet", "tries": 208, "path": "The lowest found. A lower one may exist.", "stages": [{"saddle_between": "the reactants' complex and the product, by descents on the potential, whose saddle is like this one", "imaginary_mode_cm-1": "83i", "enthalpy_over_the_free_reactants_at_298_K_kJ_mol": {"ωB97M-V": 170.2, "PW6B95-D3(BJ)": 158.5, "PBE0-D3(BJ)": 164.7, "r²SCAN-D4": 176.9, "range": "18.4 kJ/mol, 11% of their mean size", "signs": "agree"}, "of_which_zero_point_kJ_mol": 9.2, "entropy_at_298_K_J_mol_K": -196.6, "parting": ["Si–Cl 2.62 Å, order 0.43", "Si–C 1.97 Å, order 0.75"], "forming": ["Si–C 1.96 Å, order 0.83", "Si–Cl 2.84 Å, order 0.20"], "other_bonds_between_the_two": ["Cl–Si 2.93 Å, order 0.19"], "charge_on_the_first_reactants_atoms_e": -0.27, "structure_Å": "C 0.00 0.00 0.00; H 0.42 -0.90 0.49; H -0.87 -0.32 -0.60; H 0.76 0.39 -0.69; C -0.40 1.05 1.03; H -1.13 0.63 1.74; H 0.48 1.34 1.63; C -1.01 2.30 0.38; H -1.94 2.04 -0.15; H -0.30 2.71 -0.36; Si -1.30 3.64 1.65; Cl 0.71 4.24 1.94; Cl -1.74 2.96 3.54; Cl -3.85 3.45 1.10; C -1.96 5.48 1.46; H -1.16 6.21 1.63; H -2.42 5.23 2.44; Si -2.46 5.38 -0.45; H -1.51 6.42 -0.94; H -2.16 4.13 -1.14; C -4.16 6.13 -0.38; H -4.97 5.43 -0.59; H -4.26 7.08 -0.93; Si -3.81 6.35 1.43; H -3.37 7.74 1.71; H -4.68 5.89 2.51"}]}], "rates": {"°C": [100, 200, 300, 400], "log10_rate_constant_cm3_per_molecule_and_s": {"ωB97M-V": [-40.6, -35.4, -32.0, -29.6], "PW6B95-D3(BJ)": [-38.9, -34.1, -30.9, -28.6], "PBE0-D3(BJ)": [-39.8, -34.8, -31.5, -29.1], "r²SCAN-D4": [-41.5, -36.1, -32.6, -30.1], "range": [2.6, 2.0, 1.7, 1.5]}, "ωB97M-V_log10_chance_per_collision": [-31.0, -25.9, -22.5, -20.1], "ωB97M-V_limited_at_300_°C_by": "a saddle", "ωB97M-V_tunnelling_factor_at_the_highest_saddle": [1.0, 1.0, 1.0, 1.0]}, "run_times": ["search over shapes, conformers and spins, with the learned potential OrbMol-v2, 2 runs (12 to 14 atoms): 24 to 45 s each on 4 vCPUs (AMD EPYC).", "ωB97X-D3(BJ) relaxations and vibrations, and single points in four functionals, in PySCF (14 atoms): 528 s on 8 vCPUs (AMD EPYC).", "ωB97X-D3(BJ) relaxations and vibrations, and single points in four functionals, in PySCF (12 atoms): 348 s on 4 vCPUs (AMD EPYC).", "search over shapes, conformers and spins, with the learned potential OrbMol-v2 (26 atoms): 87 s on 16 vCPUs (AMD EPYC).", "ωB97X-D3(BJ) relaxations and vibrations, and single points in four functionals, in PySCF (26 atoms): 2,886 s on 16 vCPUs (AMD EPYC).", "search for a reaction's path, with the learned potential OrbMol-v2, 2 runs (26 atoms): 776 to 1,382 s each on 16 vCPUs (AMD EPYC).", "ωB97X-D3(BJ) saddle search and vibrations, and single points in four functionals, in PySCF (26 atoms): 3,215 s on 16 vCPUs (AMD EPYC)."]}